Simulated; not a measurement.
{"material": "Im-3m Ra(110) on F-43m InAs(110)", "family": "metals on semiconductors and insulators", "design": {"substrate": "InAs", "film": "Ra", "fit": 1}, "method": "One abrupt interface between two stoichiometric slabs in vacuum, at 0 K, with the film strained to the substrate. Indices are on the axes of each space group's standard setting. Each crystal was relaxed beforehand in r²SCAN+rVV10 in VASP. The learned potential PET-MAD ranked its faces and endings, and with D3 chose the arrangement, and but for magnetic metals and some other magnets set the film's thinning and inner displacements and each slab's far face, which DFT holds as they are. r²SCAN+rVV10 in our DFT code (PAW, 480 eV, dipole correction) relaxed up to 6 Å on each side of the interface, and the same atoms of each slab alone, for up to three pairs of endings. The values are those of the pair with the highest work of separation less the cost of its two cuts, which is the potential's less what the bare slabs gain in DFT. Band edges are those of the unstrained bulk crystals in HSE06, plus any spin–orbit shift from r²SCAN in VASP, lined up by the atoms' potentials in each slab's middle, and followed to the interface along any field there.", "check_against_measurements": {"summary": "The barriers were compared with published measurements on 249 pairs, whatever face was measured and with a pair's two barriers related by its measured gap, and were 0.45 eV off for electrons and 0.53 for holes (root mean square), with the largest misses on wide gaps. Their differences between two substrates under one metal beat predicting none, though for electrons only narrowly without the gaps of over 5 eV, but those between two metals on one substrate didn't: they were 0.44 eV off against 0.38, though 70% of those measured at 0.2 eV or more had the right sign. The works were compared with those of 62 pairs, mostly from liquid drops on ceramics or glass and then raised by 28% (the median by which the solid metals' calculated surface energies exceed their liquids' measured surface tensions), and were 0.76 J/m² too high on average, most of all on nitrides, SiC and diamond, and their differences were worse than predicting none (1.04 against 0.54 J/m²). The dipole is unchecked. Where two metals' barriers were calculated to differ by 0.65 eV or more, the measured difference was typically a third of that, so a ranking of metals is the calculation's, and may not hold in real contacts. The 25 electron barriers that were calculated at 0.6 eV or less, with 1.5 eV or more for holes, were 0.5 eV too low on average. About a fifth of the library was added after this comparison: most of its magnets, ordered alloys and semimetals, every crystal of over 24 atoms, and those with Pr, Nd or a noble gas. Eleven electron barriers with those metals, seven of them Cr's, were then 0.77 eV off, or 0.43 without Cr on BN, which was 2.2 eV too low. Three more were stopped unfinished.", "properties": {"electron barrier": {"bar": "missed, with an error in a change of substrate of 0.63 eV, against a bar of 0.40 and 1.31 for predicting no change", "least_change_taken_as_resolved": "0.65 eV"}, "hole barrier": {"bar": "missed, with an error in a change of substrate of 0.80 eV, against a bar of 0.40 and 1.71 for predicting no change", "least_change_taken_as_resolved": "0.8 eV"}}, "failed": {"a barrier's change between two metals on one substrate": "an error of 0.44 eV, against a bar of 0.40 and 0.38 for predicting no change", "work of separation": "an error in a change of 1.04 J/m², against a bar of 0.45 and 0.54 for predicting no change"}}, "known_limit": "Against measurements of liquid metals on crystals with a gap, this method's works of separation did worse than predicting no change. They are those of ideal, clean faces, and can be many times the measured ones, above all on diamond, SiC and nitrides. Our DFT code often warns that a k-mesh, which is shifted off Γ, lacks the crystal's symmetry. For 107 bulk crystals with that warning, the HSE06 gaps were within 0.1 eV of VASP's. Its effect on the slabs is untested.", "warnings": ["Nothing tests how far the two crystals would react in time, or whether this interface could be grown. Other faces, endings or oxygen contents can give very different values."], "caution": "Some of these results are doubtful; see the notes after them.", "substrate": {"formula": "InAs", "space_group": "F-43m", "lattice_lengths_A": [6.088, 6.088, 6.088], "face": "(110)", "cells_in_the_ending": 1, "outer_planes_before_relaxing": "InAs, InAs at 2.2 Å", "on_the_relaxed_bare_face": "each element's outermost atom lies at a depth of 0.0 Å for As and 0.7 Å for In", "hse06_gap_eV": 0.29, "r2scan_rvv10_gap_without_spin_orbit_coupling_eV": 0.12, "spin_orbit_coupling_included": true, "bare_ionisation_energy_eV": 5.13, "bare_electron_affinity_eV": 4.84}, "film": {"formula": "Ra", "space_group": "Im-3m", "lattice_lengths_A": [5.197, 5.197, 5.197], "face": "(110)", "cells_in_the_ending": 1, "outer_planes_before_relaxing": "Ra, Ra at 3.7 Å", "note": "The lattice lengths are the unstrained crystal's, and the bare levels the strained film's.", "bare_work_function_eV": 2.34}, "fit": "4 cells of Ra(110) on 3 of InAs(110), with [1-10] along [1-1-2], in 78.6 Å² and 82 atoms; the film is strained by +1.5% and +1.5% in the plane and +0.0% along its normal", "values": {"electron_barrier_eV": -0.36, "hole_barrier_eV": 0.65, "work_of_separation_J_per_m2": 1.21, "shortest_distance_across_A": 3.25, "interface_dipole_eV": -2.13}, "standard_errors": {"electron_barrier_eV": 0.36, "hole_barrier_eV": 0.36, "interface_dipole_eV": 0.36}, "definitions": {"electron_barrier_eV": "The substrate's conduction edge less the Fermi level.", "hole_barrier_eV": "The Fermi level less the substrate's valence edge.", "work_of_separation_J_per_m2": "The energy to part the interface into two relaxed slabs, with the film still strained.", "shortest_distance_across_A": "The shortest distance between an atom of the substrate and one of the film.", "interface_dipole_eV": "How far joining raises the film's levels against the substrate's, from where a common vacuum level puts them.", "standard_errors": "Rough allowances for tied endings, a field in a slab, charge in r²SCAN's bands or a semimetal's gap on the k-mesh. They aren't statistical, and leave out the method's own error."}, "search": ["the learned potential PET-MAD, with D3's dispersion, relaxed 32 placings, and has a work of separation of 1.22 J/m² for this one", "InAs ends, before relaxing and in one cell of its face, in InAs, InAs at 2.2 Å"], "other_endings": [], "bonding": "shortest distance across 3.25 Å (Ra–As, the film's atom first); contacts within 1.17 times their covalent radii and 0.7 Å of both atoms' shortest: Ra–As 11.4 per nm² at 3.25–3.60 Å, Ra–In 6.4 per nm² at 3.32–3.78 Å", "structure": {"cell_A": [[4.305, 6.088, 0.0], [-8.609, 6.088, 0.0], [0.0, 0.0, 50.4]], "symbols": "In As In As In As In As In As In As In As In As In As In As In As In As In As In As In As In As In As In As In As In As In As In As In As In As In As In As In As In As In As In As In As In As In As Ra Ra Ra Ra Ra Ra Ra Ra Ra Ra Ra Ra Ra Ra Ra Ra", "substrate_atoms": 66, "positions_from_the_learned_potential_A": [[-4.3, 6.52, 8.2], [-2.15, 7.81, 7.46], [-2.14, 9.12, 9.78], [-4.3, 10.64, 9.9], [-4.3, 6.11, 12.05], [-2.15, 7.64, 11.99], [-2.15, 9.13, 14.17], [-4.3, 10.65, 14.17], [-4.3, 6.09, 16.32], [-2.15, 7.61, 16.32], [-2.15, 9.13, 18.47], [-4.3, 4.57, 18.47], [-4.3, 6.09, 20.62], [-2.15, 7.61, 20.62], [-2.15, 9.13, 22.78], [-4.3, 10.65, 22.78], [-4.35, 6.13, 24.86], [-2.17, 7.59, 24.95], [-2.11, 8.96, 27.18], [-4.21, 10.67, 27.07], [-4.37, 5.6, 29.3], [-2.35, 7.63, 29.46], [0.0, 0.43, 8.2], [-6.45, 7.81, 7.46], [-6.45, 9.12, 9.78], [0.01, 4.55, 9.9], [0.0, 0.02, 12.05], [-6.45, 7.64, 11.99], [-6.46, 9.13, 14.17], [0.0, 4.57, 14.17], [-4.3, 12.18, 16.32], [-6.46, 7.61, 16.32], [2.15, 3.04, 18.47], [-4.3, 10.65, 18.47], [0.0, 0.0, 20.62], [-6.46, 7.61, 20.62], [2.15, 3.04, 22.78], [0.0, 4.57, 22.78], [0.02, 0.04, 24.85], [-6.46, 7.68, 25.0], [2.14, 3.15, 27.17], [-0.02, 4.67, 27.13], [0.11, 0.81, 28.31], [-6.27, 7.71, 29.46], [0.0, 6.52, 8.2], [-2.15, 1.72, 7.46], [-2.14, 3.03, 9.78], [-4.3, 4.55, 9.9], [0.0, 6.11, 12.05], [-2.15, 1.55, 11.99], [-2.15, 3.04, 14.17], [-4.3, 4.57, 14.17], [-0.0, 6.09, 16.32], [2.15, 7.61, 16.32], [-2.15, 3.04, 18.47], [-0.0, 4.57, 18.47], [0.0, 6.09, 20.62], [2.15, 7.61, 20.62], [-2.15, 3.04, 22.78], [-4.3, 4.57, 22.78], [0.0, 6.11, 24.9], [-2.14, 1.53, 24.94], [-2.16, 3.11, 27.04], [-4.36, 4.52, 26.94], [-0.07, 5.93, 29.48], [-2.12, 1.66, 29.31], [-2.23, 4.65, 42.94], [0.2, 3.52, 39.19], [-1.87, 4.84, 35.55], [0.1, 3.1, 31.5], [-2.23, 9.22, 42.94], [0.2, 8.09, 39.19], [-2.16, 9.6, 35.37], [0.01, 8.55, 31.65], [-6.53, 7.7, 42.94], [-4.11, 6.57, 39.19], [-6.54, 7.98, 35.76], [-4.15, 6.74, 32.37], [2.08, 6.18, 42.94], [-4.11, 11.13, 39.19], [2.41, 6.22, 34.99], [-3.95, 10.46, 30.62]], "relaxed_positions_A": [[-4.3, 6.52, 8.2], [-2.15, 7.81, 7.46], [-2.14, 9.12, 9.78], [-4.3, 10.64, 9.9], [-4.3, 6.11, 12.05], [-2.15, 7.64, 11.99], [-2.15, 9.13, 14.17], [-4.3, 10.65, 14.17], [-4.3, 6.09, 16.32], [-2.15, 7.61, 16.32], [-2.15, 9.13, 18.47], [-4.3, 4.57, 18.47], [-4.3, 6.09, 20.62], [-2.15, 7.61, 20.62], [-2.15, 9.13, 22.78], [-4.3, 10.65, 22.78], [-4.34, 6.09, 24.9], [-2.17, 7.57, 24.92], [-2.18, 8.95, 27.16], [-4.22, 10.7, 27.02], [-4.45, 5.76, 29.31], [-2.37, 7.65, 29.48], [0.0, 0.43, 8.2], [-6.45, 7.81, 7.46], [-6.45, 9.12, 9.78], [0.01, 4.55, 9.9], [0.0, 0.02, 12.05], [-6.45, 7.64, 11.99], [-6.46, 9.13, 14.17], [0.0, 4.57, 14.17], [-4.3, 12.18, 16.32], [-6.46, 7.61, 16.32], [2.15, 3.04, 18.47], [-4.3, 10.65, 18.47], [0.0, 0.0, 20.62], [-6.46, 7.61, 20.62], [2.15, 3.04, 22.78], [0.0, 4.57, 22.78], [0.01, 0.06, 24.85], [-6.44, 7.69, 24.99], [2.16, 3.16, 27.2], [-0.04, 4.69, 27.15], [0.07, 1.11, 28.02], [-6.34, 7.89, 29.64], [0.0, 6.52, 8.2], [-2.15, 1.72, 7.46], [-2.14, 3.03, 9.78], [-4.3, 4.55, 9.9], [0.0, 6.11, 12.05], [-2.15, 1.55, 11.99], [-2.15, 3.04, 14.17], [-4.3, 4.57, 14.17], [0.0, 6.09, 16.32], [2.15, 7.61, 16.32], [-2.15, 3.04, 18.47], [0.0, 4.57, 18.47], [0.0, 6.09, 20.62], [2.15, 7.61, 20.62], [-2.15, 3.04, 22.78], [-4.3, 4.57, 22.78], [0.02, 6.1, 24.93], [-2.16, 1.57, 24.97], [-2.2, 3.11, 27.19], [-4.41, 4.52, 27.0], [-0.09, 5.95, 29.53], [-2.16, 1.6, 29.5], [-2.65, 4.48, 42.99], [-0.22, 3.35, 39.24], [-2.19, 5.0, 35.73], [0.0, 3.07, 31.63], [-2.65, 9.05, 42.99], [-0.22, 7.92, 39.24], [-2.29, 9.73, 35.52], [-0.11, 8.81, 31.56], [-6.95, 7.53, 42.99], [-4.53, 6.4, 39.24], [-6.65, 8.14, 35.86], [-4.39, 7.0, 32.4], [1.66, 6.0, 42.99], [-4.53, 10.96, 39.24], [2.11, 6.49, 35.29], [-4.12, 10.57, 30.27]], "largest_force_eV_per_A": 0.066}, "notes_on_the_results": {"warnings": ["r²SCAN all but closes InAs's gap, so its edges are less sure.", "The Fermi level has reached r²SCAN's own conduction band, whose carriers hold it back, so the barriers are less sure. The edges are read just behind the relaxed atoms.", "A negative barrier's size isn't reliable, since the edges were corrected after the charge had settled, and the k-mesh misses the band's extremum. It means that there is little or no barrier, and that the other is about the gap.", "The joined cell has rearranged, moving an atom of In in InAs by 1.6 Å and an atom of Ra in Ra by 1.7 Å, and another search could end elsewhere.", "In the joined cell, through much of the slab of Ra, some distances between neighbours have changed by about 0.3 Å beyond any strain, so it may no longer have the structure that is named."]}, "run_times": ["structure search with the learned potential PET-MAD and D3 (82 atoms): 122 s on 16 vCPUs (Intel Xeon).", "r²SCAN+rVV10 potentials and edges of a bulk crystal in our DFT code (2 atoms): 4 s on 16 vCPUs (AMD EPYC).", "HSE06 band edges of a bulk crystal in our DFT code (2 atoms): 6 s on 16 vCPUs (AMD EPYC).", "r²SCAN+rVV10 relaxation of a slab in our DFT code, 2 runs (16 to 82 atoms): 80 to 3,955 s each on 16 vCPUs (Intel Xeon).", "r²SCAN+rVV10 single point of a slab in our DFT code (82 atoms): 418 s on 60 vCPUs (AMD EPYC).", "r²SCAN+rVV10 relaxation of a slab in our DFT code (66 atoms): 52 s on 16 vCPUs (AMD EPYC).", "r²SCAN+rVV10 single point of a slab in our DFT code (66 atoms): 99 s on 16 vCPUs (Intel Xeon).", "r²SCAN+rVV10 single point of a slab in our DFT code (16 atoms): 104 s on 16 vCPUs (Intel Xeon)."]}